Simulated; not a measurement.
{"material": "P6₃/mmc Be(10-11) on P4mm PbTiO₃(100)", "family": "metals on semiconductors and insulators", "design": {"substrate": "PbTiO3", "film": "Be", "fit": 1}, "method": "One abrupt interface between two stoichiometric slabs in vacuum, at 0 K, with the film strained to the substrate. Indices are on the axes of each space group's standard setting. Each crystal was relaxed beforehand in r²SCAN+rVV10 in VASP. The learned potential PET-MAD ranked its faces and endings, and with D3 chose the arrangement, and but for magnetic metals and some other magnets set the film's thinning and inner displacements and each slab's far face, which DFT holds as they are. r²SCAN+rVV10 in our DFT code (PAW, 480 eV, dipole correction) relaxed up to 6 Å on each side of the interface, and the same atoms of each slab alone, for up to three pairs of endings. The values are those of the pair with the highest work of separation less the cost of its two cuts, which is the potential's less what the bare slabs gain in DFT. Band edges are those of the unstrained bulk crystals in HSE06, plus any spin–orbit shift from r²SCAN in VASP, lined up by the atoms' potentials in each slab's middle, and followed to the interface along any field there.", "check_against_measurements": {"summary": "The barriers were compared with published measurements on 249 pairs, whatever face was measured and with a pair's two barriers related by its measured gap, and were 0.45 eV off for electrons and 0.53 for holes (root mean square), with the largest misses on wide gaps. Their differences between two substrates under one metal beat predicting none, though for electrons only narrowly without the gaps of over 5 eV, but those between two metals on one substrate didn't: they were 0.44 eV off against 0.38, though 70% of those measured at 0.2 eV or more had the right sign. The works were compared with those of 62 pairs, mostly from liquid drops on ceramics or glass and then raised by 28% (the median by which the solid metals' calculated surface energies exceed their liquids' measured surface tensions), and were 0.76 J/m² too high on average, most of all on nitrides, SiC and diamond, and their differences were worse than predicting none (1.04 against 0.54 J/m²). The dipole is unchecked. Where two metals' barriers were calculated to differ by 0.65 eV or more, the measured difference was typically a third of that, so a ranking of metals is the calculation's, and may not hold in real contacts. The 25 electron barriers that were calculated at 0.6 eV or less, with 1.5 eV or more for holes, were 0.5 eV too low on average. About a fifth of the library was added after this comparison: most of its magnets, ordered alloys and semimetals, every crystal of over 24 atoms, and those with Pr, Nd or a noble gas. Eleven electron barriers with those metals, seven of them Cr's, were then 0.77 eV off, or 0.43 without Cr on BN, which was 2.2 eV too low. Three more were stopped unfinished.", "properties": {"electron barrier": {"bar": "missed, with an error in a change of substrate of 0.63 eV, against a bar of 0.40 and 1.31 for predicting no change", "least_change_taken_as_resolved": "0.65 eV"}, "hole barrier": {"bar": "missed, with an error in a change of substrate of 0.80 eV, against a bar of 0.40 and 1.71 for predicting no change", "least_change_taken_as_resolved": "0.8 eV"}}, "failed": {"a barrier's change between two metals on one substrate": "an error of 0.44 eV, against a bar of 0.40 and 0.38 for predicting no change", "work of separation": "an error in a change of 1.04 J/m², against a bar of 0.45 and 0.54 for predicting no change"}}, "known_limit": "Against measurements of liquid metals on crystals with a gap, this method's works of separation did worse than predicting no change. They are those of ideal, clean faces, and can be many times the measured ones, above all on diamond, SiC and nitrides.", "warnings": ["Nothing tests how far the two crystals would react in time, or whether this interface could be grown. Other faces, endings or oxygen contents can give very different values."], "caution": "Some of these results are doubtful; see the notes after them.", "substrate": {"formula": "PbTiO3", "space_group": "P4mm", "lattice_lengths_A": [3.895, 3.895, 4.133], "face": "(100)", "cells_in_the_ending": 1, "outer_planes_before_relaxing": "TiO₂, PbO at 1.9 Å", "on_the_relaxed_bare_face": "each element's outermost atom lies at a depth of 0.0 Å for O, 0.2 Å for Ti and 1.8 Å for Pb", "hse06_gap_eV": 2.86, "r2scan_rvv10_gap_without_spin_orbit_coupling_eV": 2.0, "spin_orbit_coupling_included": true, "bare_ionisation_energy_eV": 6.13, "bare_electron_affinity_eV": 3.27}, "film": {"formula": "Be", "space_group": "P6_3/mmc", "lattice_lengths_A": [2.261, 2.261, 3.574], "face": "(10-11)", "cells_in_the_ending": 1, "outer_planes_before_relaxing": "Be₂, Be₂ at 1.9 Å", "note": "The lattice lengths are the unstrained crystal's, and the bare levels the strained film's.", "bare_work_function_eV": 5.16}, "fit": "7 cells of Be(10-11) on 4 of PbTiO₃(100), with [10-1-2] along [001], in 64.4 Å² and 184 atoms; the film is strained by +1.4% and −1.6% in the plane and +0.3% along its normal", "values": {"electron_barrier_eV": 0.33, "hole_barrier_eV": 2.52, "work_of_separation_J_per_m2": 1.45, "shortest_distance_across_A": 1.56, "interface_dipole_eV": 1.55}, "standard_errors": {"electron_barrier_eV": 0.2, "hole_barrier_eV": 0.2, "interface_dipole_eV": 0.2}, "definitions": {"electron_barrier_eV": "The substrate's conduction edge less the Fermi level.", "hole_barrier_eV": "The Fermi level less the substrate's valence edge.", "work_of_separation_J_per_m2": "The energy to part the interface into two relaxed slabs, with the film still strained.", "shortest_distance_across_A": "The shortest distance between an atom of the substrate and one of the film.", "interface_dipole_eV": "How far joining raises the film's levels against the substrate's, from where a common vacuum level puts them.", "standard_errors": "Rough allowances for tied endings, a field in a slab, charge in r²SCAN's bands or a semimetal's gap on the k-mesh. They aren't statistical, and leave out the method's own error."}, "search": ["the learned potential PET-MAD, with D3's dispersion, relaxed 32 placings of 2 pairs of endings, and has a work of separation of 1.58 J/m² for this one", "PbTiO₃ ends, before relaxing and in one cell of its face, in TiO₂, PbO at 1.9 Å", "Be ends, before relaxing and in one cell of its face, in Be₂, Be₂ at 1.9 Å"], "other_endings": ["in the same DFT with PbTiO₃ ending in PbO, TiO₂ at 1.9 Å, which ranks 0.18 J/m² behind: electron barrier 0.55 eV, hole barrier 2.30 eV, dipole +2.33 eV and work of separation 1.28 J/m², with a bare ionisation energy of 5.13 eV for PbTiO₃ and Be–O nearest across (its joined cell's furthest atom, of O, moved 1.71 Å; less sure, for a rearranged joined cell and the start of a reaction or of mixing)"], "bonding": "shortest distance across 1.56 Å (Be–O, the film's atom first); contacts within 1.17 times their covalent radii and 0.7 Å of both atoms' shortest: Be–O 9.3 per nm² at 1.56–1.63 Å, Be–Ti 6.2 per nm² at 2.38–2.99 Å", "structure": {"cell_A": [[0.0, 8.266, 0.0], [-7.791, -4.133, 0.0], [0.0, 0.0, 43.2]], "symbols": "Pb O Ti O O Pb O Ti O O Pb O Ti O O Pb O Ti O O Pb O Ti O O Pb O Ti O O Pb O Ti O O Pb O Ti O O Pb O Ti O O Pb O Ti O O Pb O Ti O O Pb O Ti O O Pb O Ti O O Pb O Ti O O Pb O Ti O O Pb O Ti O O Pb O Ti O O Pb O Ti O O Pb O Ti O O Pb O Ti O O Be Be Be Be Be Be Be Be Be Be Be Be Be Be Be Be Be Be Be Be Be Be Be Be Be Be Be Be Be Be Be Be Be Be Be Be Be Be Be Be Be Be Be Be Be Be Be Be Be Be Be Be Be Be Be Be Be Be Be Be Be Be Be Be Be Be Be Be Be Be Be Be Be Be Be Be Be Be Be Be Be Be Be Be", "substrate_atoms": 100, "positions_from_the_learned_potential_A": [[-3.89, -0.17, 7.41], [-1.95, 2.58, 7.4], [-1.94, 2.21, 9.25], [-1.95, 0.44, 9.26], [-3.9, 2.58, 9.28], [-3.89, -0.01, 11.28], [-1.95, 2.56, 11.25], [-1.95, 2.23, 13.19], [-1.95, 0.44, 13.19], [-3.9, 2.54, 13.19], [-3.9, 0.02, 15.13], [-1.95, 2.54, 15.13], [-1.95, 2.23, 17.08], [-1.95, 0.44, 17.08], [-3.9, 2.54, 17.08], [-3.9, 0.02, 19.03], [-1.95, 2.54, 19.03], [-1.95, 2.26, 20.99], [-1.94, 0.48, 21.04], [-3.9, 2.55, 21.02], [-4.03, 0.12, 22.89], [-1.92, 2.66, 22.95], [-1.96, 2.06, 24.89], [-1.97, 0.33, 24.6], [-3.9, 2.58, 24.84], [-3.89, 3.96, 7.41], [-1.95, 6.71, 7.4], [-1.94, 6.35, 9.25], [-1.95, 4.57, 9.26], [-3.9, -1.55, 9.28], [-3.89, 4.12, 11.28], [-1.95, 6.69, 11.25], [-1.95, 6.36, 13.19], [-1.95, 4.58, 13.19], [-3.9, -1.59, 13.19], [-3.9, 4.15, 15.13], [-1.95, 6.68, 15.13], [-1.95, 6.36, 17.08], [-1.95, 4.58, 17.08], [-3.9, -1.59, 17.08], [-3.9, 4.15, 19.03], [-1.95, 6.68, 19.03], [-1.95, 6.33, 20.91], [-1.95, 4.56, 20.9], [-3.88, -1.58, 20.99], [-3.87, 4.15, 22.95], [-1.94, 6.46, 22.9], [-1.95, 6.51, 24.67], [-1.94, 4.78, 25.28], [-3.82, -1.55, 25.05], [-7.78, 3.96, 7.41], [-5.85, -1.55, 7.4], [-5.84, -1.92, 9.25], [-5.85, 4.57, 9.26], [-0.0, 2.58, 9.28], [-7.78, 4.12, 11.28], [-5.85, -1.57, 11.25], [-5.84, -1.9, 13.19], [-5.84, 4.58, 13.19], [0.0, 2.54, 13.19], [0.0, 0.02, 15.13], [-5.84, -1.59, 15.13], [-5.84, -1.9, 17.08], [-5.84, 4.58, 17.08], [0.0, 2.54, 17.08], [0.0, 0.02, 19.03], [-5.84, -1.59, 19.03], [-5.83, -1.87, 20.97], [-5.86, 4.6, 21.03], [-7.78, -1.57, 21.03], [-7.69, -4.02, 22.82], [-5.81, -1.51, 22.95], [-5.8, -2.01, 24.92], [-5.84, 4.51, 24.66], [-7.78, -1.61, 24.92], [-7.78, -0.17, 7.41], [-5.85, 2.58, 7.4], [-5.84, 2.21, 9.25], [-5.85, 0.44, 9.26], [-0.0, 6.71, 9.28], [-7.78, -0.01, 11.28], [-5.85, 2.56, 11.25], [-5.84, 2.23, 13.19], [-5.84, 0.44, 13.19], [0.0, 6.68, 13.19], [0.0, 4.15, 15.13], [-5.84, 2.54, 15.13], [-5.84, 2.23, 17.08], [-5.84, 0.44, 17.08], [0.0, 6.68, 17.08], [0.0, 4.15, 19.03], [-5.84, 2.54, 19.03], [-5.86, 2.22, 20.96], [-5.82, 0.44, 20.97], [-0.01, 6.69, 20.96], [-7.79, -0.03, 23.0], [-5.9, 2.48, 22.91], [-5.89, 2.3, 24.9], [-5.74, 0.47, 25.01], [-0.08, 6.77, 25.06], [-1.01, 1.31, 35.8], [-2.12, 3.18, 35.58], [-1.01, 4.48, 34.15], [-1.01, 2.26, 33.82], [-2.12, 3.55, 32.41], [-2.12, 1.32, 32.12], [-1.0, 2.59, 30.69], [-2.11, 4.5, 30.38], [-2.12, 1.61, 29.05], [-0.99, 3.58, 28.63], [-2.07, 4.53, 26.83], [-2.01, 2.41, 27.24], [-3.23, 1.31, 35.8], [-4.35, 3.18, 35.58], [-3.23, 4.48, 34.15], [-3.23, 2.26, 33.82], [-4.34, 3.55, 32.41], [-4.34, 1.32, 32.12], [-3.24, 2.6, 30.68], [-4.31, 4.51, 30.4], [-4.41, 1.68, 28.93], [-3.19, 3.55, 28.58], [-4.51, 4.8, 27.36], [-3.92, 2.61, 26.44], [-2.12, 5.44, 35.8], [-3.23, -0.95, 35.58], [-2.12, 0.34, 34.15], [-2.12, 6.4, 33.82], [-3.23, -0.59, 32.41], [-3.23, 5.46, 32.12], [-2.13, 6.7, 30.61], [-3.25, 0.36, 30.37], [-3.24, 5.75, 28.84], [-2.14, -0.64, 28.59], [-3.16, 0.72, 27.31], [-3.84, -1.41, 26.64], [-5.46, 1.31, 35.8], [-6.57, 3.18, 35.58], [-5.46, 4.48, 34.15], [-5.46, 2.26, 33.82], [-6.57, 3.55, 32.41], [-6.57, 1.32, 32.12], [-5.45, 2.6, 30.77], [-6.58, 4.5, 30.47], [-6.54, 1.67, 29.14], [-5.46, 3.61, 28.91], [-6.62, 4.68, 27.29], [-5.9, 2.48, 27.33], [-4.35, 5.44, 35.8], [-5.46, -0.95, 35.58], [-4.35, 0.34, 34.15], [-4.34, -1.87, 33.82], [-5.46, -0.59, 32.41], [-5.46, -2.81, 32.12], [-4.33, -1.53, 30.69], [-5.45, 0.37, 30.46], [-5.48, -2.49, 29.11], [-4.37, -0.58, 28.59], [-5.37, 0.42, 26.62], [-5.8, -1.68, 27.31], [-7.68, 1.31, 35.8], [-1.01, 7.32, 35.58], [-7.68, -3.79, 34.15], [-7.68, 2.26, 33.82], [-1.01, 7.68, 32.41], [-1.0, 5.46, 32.12], [-7.7, 2.61, 30.7], [-1.03, 0.36, 30.4], [-1.02, 5.76, 28.85], [-7.68, 3.52, 28.69], [-1.0, 0.68, 27.36], [-0.04, 6.99, 26.61], [-6.57, -2.83, 35.8], [-7.69, -0.95, 35.58], [-6.57, 0.34, 34.15], [-6.57, -1.87, 33.82], [-7.68, -0.59, 32.41], [-7.68, -2.81, 32.12], [-6.58, -1.54, 30.74], [-7.7, 0.36, 30.38], [-7.64, -2.45, 28.95], [-6.53, -0.54, 28.83], [-7.49, 0.74, 27.43], [-0.0, 2.52, 26.53]], "relaxed_positions_A": [[-3.89, -0.17, 7.41], [-1.95, 2.58, 7.4], [-1.94, 2.21, 9.25], [-1.95, 0.44, 9.26], [-3.9, 2.58, 9.28], [-3.89, -0.01, 11.28], [-1.95, 2.56, 11.25], [-1.95, 2.23, 13.19], [-1.95, 0.44, 13.19], [-3.9, 2.54, 13.19], [-3.9, 0.02, 15.13], [-1.95, 2.54, 15.13], [-1.95, 2.23, 17.08], [-1.95, 0.44, 17.08], [-3.9, 2.54, 17.08], [-3.9, 0.02, 19.03], [-1.95, 2.54, 19.03], [-1.95, 2.26, 21.0], [-1.94, 0.48, 21.05], [-3.91, 2.55, 21.01], [-4.05, 0.17, 22.93], [-1.93, 2.66, 22.94], [-1.96, 2.06, 24.89], [-1.98, 0.33, 24.56], [-3.88, 2.59, 24.84], [-3.89, 3.96, 7.41], [-1.95, 6.71, 7.4], [-1.94, 6.35, 9.25], [-1.95, 4.57, 9.26], [-3.9, -1.55, 9.28], [-3.89, 4.12, 11.28], [-1.95, 6.69, 11.25], [-1.95, 6.36, 13.19], [-1.95, 4.58, 13.19], [-3.9, -1.59, 13.19], [-3.9, 4.15, 15.13], [-1.95, 6.68, 15.13], [-1.95, 6.36, 17.08], [-1.95, 4.58, 17.08], [-3.9, -1.59, 17.08], [-3.9, 4.15, 19.03], [-1.95, 6.68, 19.03], [-1.95, 6.34, 20.92], [-1.95, 4.56, 20.89], [-3.88, -1.57, 20.97], [-3.89, 4.17, 22.93], [-1.93, 6.43, 22.89], [-1.96, 6.54, 24.67], [-1.96, 4.84, 25.34], [-3.83, -1.52, 25.05], [-7.78, 3.96, 7.41], [-5.85, -1.55, 7.4], [-5.84, -1.92, 9.25], [-5.85, 4.57, 9.26], [-0.0, 2.58, 9.28], [-7.78, 4.12, 11.28], [-5.85, -1.57, 11.25], [-5.84, -1.9, 13.19], [-5.84, 4.58, 13.19], [0.0, 2.54, 13.19], [0.0, 0.02, 15.13], [-5.84, -1.59, 15.13], [-5.84, -1.9, 17.08], [-5.84, 4.58, 17.08], [0.0, 2.54, 17.08], [0.0, 0.02, 19.03], [-5.84, -1.59, 19.03], [-5.82, -1.86, 20.99], [-5.86, 4.61, 21.04], [-7.78, -1.57, 21.02], [-7.71, -3.99, 22.81], [-5.81, -1.5, 22.95], [-5.8, -2.0, 24.94], [-5.81, 4.52, 24.64], [-7.79, -1.6, 24.88], [-7.78, -0.17, 7.41], [-5.85, 2.58, 7.4], [-5.84, 2.21, 9.25], [-5.85, 0.44, 9.26], [-0.0, 6.71, 9.28], [-7.78, -0.01, 11.28], [-5.85, 2.56, 11.25], [-5.84, 2.23, 13.19], [-5.84, 0.44, 13.19], [0.0, 6.68, 13.19], [0.0, 4.15, 15.13], [-5.84, 2.54, 15.13], [-5.84, 2.23, 17.08], [-5.84, 0.44, 17.08], [0.0, 6.68, 17.08], [0.0, 4.15, 19.03], [-5.84, 2.54, 19.03], [-5.86, 2.23, 20.98], [-5.83, 0.44, 20.96], [-0.01, 6.7, 20.95], [-7.78, -0.02, 23.0], [-5.9, 2.48, 22.91], [-5.89, 2.37, 24.91], [-5.73, 0.53, 25.03], [-0.09, 6.79, 25.09], [-1.0, 1.28, 35.83], [-2.11, 3.16, 35.62], [-1.0, 4.45, 34.18], [-0.99, 2.24, 33.85], [-2.11, 3.52, 32.44], [-2.11, 1.3, 32.15], [-0.98, 2.56, 30.71], [-2.1, 4.47, 30.4], [-2.11, 1.57, 29.06], [-0.99, 3.54, 28.67], [-2.1, 4.51, 26.87], [-1.99, 2.4, 27.25], [-3.22, 1.28, 35.83], [-4.34, 3.16, 35.62], [-3.22, 4.45, 34.18], [-3.22, 2.24, 33.85], [-4.33, 3.52, 32.44], [-4.33, 1.3, 32.15], [-3.24, 2.57, 30.7], [-4.3, 4.5, 30.42], [-4.41, 1.65, 28.94], [-3.2, 3.51, 28.61], [-4.54, 4.75, 27.38], [-3.91, 2.57, 26.43], [-2.11, 5.42, 35.83], [-3.22, -0.97, 35.62], [-2.11, 0.32, 34.18], [-2.11, 6.37, 33.85], [-3.22, -0.61, 32.44], [-3.22, 5.43, 32.15], [-2.12, 6.67, 30.61], [-3.25, 0.33, 30.38], [-3.23, 5.71, 28.85], [-2.12, -0.74, 28.5], [-3.15, 0.69, 27.35], [-3.86, -1.43, 26.63], [-5.45, 1.28, 35.83], [-6.56, 3.16, 35.62], [-5.45, 4.45, 34.18], [-5.45, 2.24, 33.85], [-6.56, 3.52, 32.44], [-6.56, 1.3, 32.15], [-5.44, 2.57, 30.8], [-6.58, 4.48, 30.5], [-6.53, 1.64, 29.14], [-5.46, 3.58, 28.95], [-6.65, 4.68, 27.33], [-5.88, 2.53, 27.35], [-4.33, 5.42, 35.83], [-5.45, -0.97, 35.62], [-4.33, 0.32, 34.18], [-4.33, -1.89, 33.85], [-5.45, -0.61, 32.44], [-5.44, -2.83, 32.15], [-4.33, -1.56, 30.71], [-5.45, 0.35, 30.48], [-5.49, -2.51, 29.12], [-4.38, -0.6, 28.61], [-5.36, 0.45, 26.62], [-5.84, -1.65, 27.32], [-7.67, 1.28, 35.83], [-1.0, 7.29, 35.62], [-7.67, -3.81, 34.18], [-7.67, 2.24, 33.85], [-0.99, 7.66, 32.44], [-0.99, 5.43, 32.15], [-7.68, 2.58, 30.72], [-1.01, 0.33, 30.45], [-0.99, 5.71, 28.88], [-7.68, 3.49, 28.73], [-0.98, 0.66, 27.39], [-0.06, 6.96, 26.65], [-6.56, -2.85, 35.83], [-7.67, -0.97, 35.62], [-6.56, 0.32, 34.18], [-6.56, -1.89, 33.85], [-7.67, -0.61, 32.44], [-7.67, -2.83, 32.15], [-6.57, -1.56, 30.79], [-7.7, 0.35, 30.42], [-7.65, -2.48, 29.0], [-6.55, -0.58, 28.89], [-7.47, 0.66, 27.45], [-0.01, 2.46, 26.48]], "largest_force_eV_per_A": 0.039}, "notes_on_the_results": {"warnings": ["The Fermi level has reached r²SCAN's own conduction band, whose carriers hold it back, so the barriers are less sure. The edges are read just behind the relaxed atoms."]}, "run_times": ["structure search with the learned potential PET-MAD and D3 (184 atoms): 484 s on 16 vCPUs (AMD EPYC).", "r²SCAN+rVV10 potentials and edges of a bulk crystal in our DFT code (5 atoms): 4 s on 16 vCPUs (AMD EPYC).", "HSE06 band edges of a bulk crystal in our DFT code (5 atoms): 10 s on 16 vCPUs (AMD EPYC).", "r²SCAN+rVV10 relaxation of a slab in our DFT code, 5 runs (84 to 184 atoms): 23 to 381 s each on 16 vCPUs (AMD EPYC, Intel Xeon).", "r²SCAN+rVV10 single point of a slab in our DFT code, 5 runs (84 to 184 atoms): 24 to 303 s each on 16 vCPUs (AMD EPYC)."]}